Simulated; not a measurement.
{"formula": "BaAg2F8", "space_group": "I-4", "property": "effective masses", "method": {"name": "r²SCAN without spin–orbit coupling or phonons, as the bare bands' conductivity masses, averaged over each edge's carriers at 300 K", "program": "The DFT code and BoltzTraP2 26.3.1"}, "notes": ["A carrier's mass is the harmonic mean over directions.", "The distance to the next band is the least at one k-point, among the states within 0.1 eV of the edge.", "A density-of-states mass gives the effective density of states at 300 K, and can lie under the conductivity mass where a band isn't parabolic.", "Coordinates of k are in the reciprocal axes of the conventional cell.", "The remaining notes are on the crystal's structure and ground state.", "In our tests on oxides and fluorides of Cu or Ag that is beyond divalent, the gap in r²SCAN was typically 45 to 65% narrower than HSE06's, which may itself be too wide."], "caution": "Some of these results are doubtful; see the notes after them.", "structure": {"cell": {"a": 9.769, "c": 7.175}, "sites": [["Ag", "8g", 0.1607, 0.2166, 0.6182], ["Ba", "2a", 0, 0, 0], ["Ba", "2c", 0, 0.5, 0.25], ["F", "8g", 0.0213, 0.827, 0.7011], ["F", "8g", 0.041, 0.7822, 0.2878], ["F", "8g", 0.105, 0.6065, 0.9562], ["F", "8g", 0.1577, 0.2482, 0.025]], "relaxed_in": "r²SCAN", "starting_structure": "a guess, made by putting other elements into another crystal's structure, and relaxing or resizing it with learned potentials"}, "values": {"electron_mass_mₑ": 15, "electron_masses_by_direction_mₑ": {"in the ab plane": 11, "along c": 49}, "electron_density_of_states_mass_mₑ": 19, "effective_density_of_conduction_states_at_300_K_per_cm3": 2e+21, "conduction_bottom_at": "zone-boundary point k = (0.5, 0.5, 0)", "distance_to_the_next_conduction_band_eV": 0.01, "hole_mass_mₑ": 31, "hole_masses_by_direction_mₑ": {"in the ab plane": 41, "along c": 20}, "hole_density_of_states_mass_mₑ": 25, "effective_density_of_valence_states_at_300_K_per_cm3": 3.1e+21, "valence_top_at": "zone-boundary point k = (0.5, 0, 0.5)", "distance_to_the_next_valence_band_eV": 0.0}, "ground_state": {"method": "r²SCAN", "program": "dft", "energy_above_hull_meV_per_atom": 0, "magnetic_order": "none"}, "notes_on_the_results": {"notes": ["The gap of these bands, 2.31 eV, is well under HSE06's with spin–orbit coupling, 3.90, so their edges may be other states than the real ones, or have other shapes."], "on_the_method": {"known_error": "We have no test on bands as narrow as its electrons' and holes', whose masses depend strongly on the functional, and whose real carriers often hop as small polarons."}}, "run_times": {"this_property": ["r²SCAN single point with band energies, 5 runs (22 atoms, 32 k-points): from 12 s (bands at 31 k-points) to 89 s (bands at 320 k-points) on 16 vCPUs (AMD EPYC), summing to 4.3 min.", "r²SCAN single point with band energies (22 atoms, 32 k-points, bands at 1 k-point): 18 s on 4 vCPUs (AMD EPYC).", "BoltzTraP2, band interpolation and Boltzmann transport (22 atoms, 16 bands, 220 irreducible k-points): 7 s on 4 vCPUs (AMD EPYC).", "Together these used 70 vCPU-minutes."]}}